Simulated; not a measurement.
{"series": "The Σ21 (4-21)[11-2] symmetric tilt boundary in diamond crystals", "what_changes": "the crystal", "about": "These values are gathered from the members' own records, and the series may have further members that aren't given here. A pair of members is compared in the methods that have both. The methods disagree on it if two put it in opposite orders, each by more than any stated margin, and it's otherwise too close to tell if one is within that margin. Signs are counted likewise. A percentage is null where the mean size is within the margin. Agreement between methods doesn't show that they're right.", "quantities": [{"quantity": "the boundary's energy, in J/m²", "methods_and_checks": ["DFT at 0 K in the DFT code, on the lowest form that a search with potentials found, but for any that was set aside. r²SCAN relaxed it, and HSE06 and PBEsol are single points, scaled to their own bulk volumes. The parted faces keep the boundary's repeat, with no larger reconstruction, and may keep part of the boundary. A larger repeat or a further search may find a weaker cut. Our energies of semiconductors' boundaries have no lab check, as we found no usable measurement in Si or Ge."], "members": [{"member": "C", "r²SCAN": 4.295, "HSE06": 4.355, "PBEsol": 4.125}, {"member": "Ge", "r²SCAN": 0.66, "HSE06": 0.643, "PBEsol": 0.567}, {"member": "Si", "r²SCAN": 0.769, "HSE06": 0.754, "PBEsol": 0.666}], "agreement": {"margin": 0.02, "all methods": {"on_each_member's_sign": {"agree": 3, "disagree": 0}, "on_each_pair's_order": {"agree": 3, "disagree": 0}}, "HSE06 against r²SCAN": {"on_each_member's_sign": {"agree": 3, "disagree": 0}, "on_each_pair's_order": {"agree": 3, "disagree": 0}, "mean_difference": 0.00933, "mean_absolute_difference_as_percent_of_the_mean_size": 1.6, "mean_absolute_difference_in_changes_between_members_as_percent_of_their_mean_size": 2.1}, "PBEsol against r²SCAN": {"on_each_member's_sign": {"agree": 3, "disagree": 0}, "on_each_pair's_order": {"agree": 3, "disagree": 0}, "mean_difference": -0.122, "mean_absolute_difference_as_percent_of_the_mean_size": 6.4, "mean_absolute_difference_in_changes_between_members_as_percent_of_their_mean_size": 2.1}}}, {"quantity": "the work of separation, in J/m²", "methods_and_checks": ["DFT at 0 K in the DFT code, on the lowest form that a search with potentials found, but for any that was set aside. r²SCAN relaxed it, and HSE06 and PBEsol are single points, scaled to their own bulk volumes. The parted faces keep the boundary's repeat, with no larger reconstruction, and may keep part of the boundary. A larger repeat or a further search may find a weaker cut. Our energies of semiconductors' boundaries have no lab check, as we found no usable measurement in Si or Ge."], "members": [{"member": "C", "r²SCAN": 5.89, "HSE06": 6.42, "PBEsol": 6.18}, {"member": "Ge", "r²SCAN": 1.7, "HSE06": 1.66, "PBEsol": 1.58}, {"member": "Si", "r²SCAN": 2.48, "HSE06": 2.49, "PBEsol": 2.37}], "agreement": {"margin": 0.04, "all methods": {"on_each_member's_sign": {"agree": 3, "disagree": 0}, "on_each_pair's_order": {"agree": 3, "disagree": 0}}, "HSE06 against r²SCAN": {"on_each_member's_sign": {"agree": 3, "disagree": 0}, "on_each_pair's_order": {"agree": 3, "disagree": 0}, "mean_difference": 0.167, "mean_absolute_difference_as_percent_of_the_mean_size": 5.8, "mean_absolute_difference_in_changes_between_members_as_percent_of_their_mean_size": 13.6}, "PBEsol against r²SCAN": {"on_each_member's_sign": {"agree": 3, "disagree": 0}, "on_each_pair's_order": {"agree": 3, "disagree": 0}, "mean_difference": 0.02, "mean_absolute_difference_as_percent_of_the_mean_size": 5.2, "mean_absolute_difference_in_changes_between_members_as_percent_of_their_mean_size": 9.8}}}, {"quantity": "the excess volume, in Å³/Å²", "methods_and_checks": ["DFT at 0 K in the DFT code, on the lowest form that a search with potentials found, but for any that was set aside. r²SCAN relaxed it, and HSE06 and PBEsol are single points, scaled to their own bulk volumes. The parted faces keep the boundary's repeat, with no larger reconstruction, and may keep part of the boundary. A larger repeat or a further search may find a weaker cut. Our energies of semiconductors' boundaries have no lab check, as we found no usable measurement in Si or Ge."], "members": [{"member": "C", "r²SCAN": 0.16}, {"member": "Ge", "r²SCAN": 0.24}, {"member": "Si", "r²SCAN": 0.18}]}]}